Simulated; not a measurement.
{"series": "Wet etching by OH⁻, with 2 further water molecules: Si(SiH₃)–SiH₃, with H or F on the centre", "what_changes": "the number of F groups on the centre", "about": "These values are gathered from the members' own records, and the series may have further members that aren't given here. A pair of members is compared in the methods that have both. The methods disagree on it if two put it in opposite orders, each by more than any stated margin, and it's otherwise too close to tell if one is within that margin. Signs are counted likewise. A percentage is null where the mean size is within the margin. Agreement between methods doesn't show that they're right.", "quantities": [{"quantity": "the free-energy barrier at 25 °C, in kJ/mol, as the largest rise from the separate reactants, their complex or an intermediate", "methods_and_checks": ["Each cluster is a free molecule, whose name gives the bond that breaks after a dash, or as atoms 1 and 2 of its SMILES, and one step's rate isn't a film's etch rate. The functionals' values are def2-TZVPD single points by PySCF 2.15.1, in SMD water unless another continuum is named, on B3LYP-D4's structures, which a learned potential proposed, and with B3LYP-D4's vibrations. Any CCSD(T) is Psi4 1.11's DLPNO, with MP2's correction to the basis limit and ωB97M-V's solvation. The separate reactants are the cluster alone, and the etchant with its waters, each at 1 mol/L but for water, which is pure. Every method's barrier is along the path whose top is the lowest found by ωB97M-V, though it may start from a minimum beside that path, and every method's highest free energy is on that same path, which needn't be the lowest by the other methods. These calculations missed their check against measurements. ωB97M-V's barriers are 13 kJ/mol (17%) off on average for molecules in water, and order 49 of 53 clearly different pairs rightly, but its differences are about as far off as the measured ones are large. Against films' etch rates it's 27 kJ/mol (30%) off for Si, Ge and their compounds, and 44 (54%) too low for metals' oxides. It orders only 24 of 35 clear pairs of films rightly, and wrongly makes nitride faster than silica in dilute HF, and Ge slower than Si in H₂O₂.", "Water's own path also runs in such a bath, so a barrier above water's doesn't mean that this etchant slows the step."], "members": [{"member": "SiH₂(SiH₃)–SiH₃", "note": "Associative.", "ωB97M-V": 38.4, "PBE0-D3(BJ)": 42.7, "r²SCAN-D4": 41.1, "LC-ωPBE-D3(BJ)": 54.4, "CCSD(T)": 43.8, "ωB97M-V in C-PCM": 37.8}, {"member": "Si(SiH₃)F₂–SiH₃", "note": "Associative.", "ωB97M-V": 40.2, "PBE0-D3(BJ)": 39.7, "r²SCAN-D4": 40.6, "LC-ωPBE-D3(BJ)": 54.5, "CCSD(T)": 40.7, "ωB97M-V in C-PCM": 40.5}], "agreement": {"margin": 4.0, "all methods": {"on_each_member's_sign": {"agree": 2, "disagree": 0}, "on_each_pair's_order": {"agree": 0, "disagree": 0, "too_close_to_tell": 1}}, "PBE0-D3(BJ) against ωB97M-V": {"on_each_member's_sign": {"agree": 2, "disagree": 0}, "on_each_pair's_order": {"agree": 0, "disagree": 0, "too_close_to_tell": 1}, "mean_difference": 1.9, "mean_absolute_difference_as_percent_of_the_mean_size": 6.1, "mean_absolute_difference_in_changes_between_members_as_percent_of_their_mean_size": null}, "r²SCAN-D4 against ωB97M-V": {"on_each_member's_sign": {"agree": 2, "disagree": 0}, "on_each_pair's_order": {"agree": 0, "disagree": 0, "too_close_to_tell": 1}, "mean_difference": 1.55, "mean_absolute_difference_as_percent_of_the_mean_size": 3.9, "mean_absolute_difference_in_changes_between_members_as_percent_of_their_mean_size": null}, "LC-ωPBE-D3(BJ) against ωB97M-V": {"on_each_member's_sign": {"agree": 2, "disagree": 0}, "on_each_pair's_order": {"agree": 0, "disagree": 0, "too_close_to_tell": 1}, "mean_difference": 15.1, "mean_absolute_difference_as_percent_of_the_mean_size": 38.5, "mean_absolute_difference_in_changes_between_members_as_percent_of_their_mean_size": null}, "CCSD(T) against ωB97M-V": {"on_each_member's_sign": {"agree": 2, "disagree": 0}, "on_each_pair's_order": {"agree": 0, "disagree": 0, "too_close_to_tell": 1}, "mean_difference": 2.95, "mean_absolute_difference_as_percent_of_the_mean_size": 7.5, "mean_absolute_difference_in_changes_between_members_as_percent_of_their_mean_size": null}, "ωB97M-V in C-PCM against ωB97M-V": {"on_each_member's_sign": {"agree": 2, "disagree": 0}, "on_each_pair's_order": {"agree": 0, "disagree": 0, "too_close_to_tell": 1}, "mean_difference": -0.15, "mean_absolute_difference_as_percent_of_the_mean_size": 1.1, "mean_absolute_difference_in_changes_between_members_as_percent_of_their_mean_size": null}}}, {"quantity": "the path's highest free energy above the separate reactants at 25 °C, in kJ/mol", "methods_and_checks": ["Each cluster is a free molecule, whose name gives the bond that breaks after a dash, or as atoms 1 and 2 of its SMILES, and one step's rate isn't a film's etch rate. The functionals' values are def2-TZVPD single points by PySCF 2.15.1, in SMD water unless another continuum is named, on B3LYP-D4's structures, which a learned potential proposed, and with B3LYP-D4's vibrations. Any CCSD(T) is Psi4 1.11's DLPNO, with MP2's correction to the basis limit and ωB97M-V's solvation. The separate reactants are the cluster alone, and the etchant with its waters, each at 1 mol/L but for water, which is pure. Every method's barrier is along the path whose top is the lowest found by ωB97M-V, though it may start from a minimum beside that path, and every method's highest free energy is on that same path, which needn't be the lowest by the other methods. These calculations missed their check against measurements. ωB97M-V's barriers are 13 kJ/mol (17%) off on average for molecules in water, and order 49 of 53 clearly different pairs rightly, but its differences are about as far off as the measured ones are large. Against films' etch rates it's 27 kJ/mol (30%) off for Si, Ge and their compounds, and 44 (54%) too low for metals' oxides. It orders only 24 of 35 clear pairs of films rightly, and wrongly makes nitride faster than silica in dilute HF, and Ge slower than Si in H₂O₂.", "Water's own path also runs in such a bath, so a barrier above water's doesn't mean that this etchant slows the step."], "members": [{"member": "SiH₂(SiH₃)–SiH₃", "ωB97M-V": 38.4, "PBE0-D3(BJ)": 42.7, "r²SCAN-D4": 41.1, "LC-ωPBE-D3(BJ)": 54.4, "CCSD(T)": 43.8, "ωB97M-V in C-PCM": 37.8}, {"member": "Si(SiH₃)F₂–SiH₃", "ωB97M-V": 35.2, "PBE0-D3(BJ)": 38.0, "r²SCAN-D4": 33.4, "LC-ωPBE-D3(BJ)": 38.2, "CCSD(T)": 37.0, "ωB97M-V in C-PCM": 40.5}], "agreement": {"margin": 4.0, "all methods": {"on_each_member's_sign": {"agree": 2, "disagree": 0}, "on_each_pair's_order": {"agree": 0, "disagree": 0, "too_close_to_tell": 1}}, "PBE0-D3(BJ) against ωB97M-V": {"on_each_member's_sign": {"agree": 2, "disagree": 0}, "on_each_pair's_order": {"agree": 0, "disagree": 0, "too_close_to_tell": 1}, "mean_difference": 3.55, "mean_absolute_difference_as_percent_of_the_mean_size": 9.6, "mean_absolute_difference_in_changes_between_members_as_percent_of_their_mean_size": null}, "r²SCAN-D4 against ωB97M-V": {"on_each_member's_sign": {"agree": 2, "disagree": 0}, "on_each_pair's_order": {"agree": 0, "disagree": 0, "too_close_to_tell": 1}, "mean_difference": 0.45, "mean_absolute_difference_as_percent_of_the_mean_size": 6.1, "mean_absolute_difference_in_changes_between_members_as_percent_of_their_mean_size": null}, "LC-ωPBE-D3(BJ) against ωB97M-V": {"on_each_member's_sign": {"agree": 2, "disagree": 0}, "on_each_pair's_order": {"agree": 0, "disagree": 0, "too_close_to_tell": 1}, "mean_difference": 9.5, "mean_absolute_difference_as_percent_of_the_mean_size": 25.8, "mean_absolute_difference_in_changes_between_members_as_percent_of_their_mean_size": null}, "CCSD(T) against ωB97M-V": {"on_each_member's_sign": {"agree": 2, "disagree": 0}, "on_each_pair's_order": {"agree": 0, "disagree": 0, "too_close_to_tell": 1}, "mean_difference": 3.6, "mean_absolute_difference_as_percent_of_the_mean_size": 9.8, "mean_absolute_difference_in_changes_between_members_as_percent_of_their_mean_size": null}, "ωB97M-V in C-PCM against ωB97M-V": {"on_each_member's_sign": {"agree": 2, "disagree": 0}, "on_each_pair's_order": {"agree": 0, "disagree": 0, "too_close_to_tell": 1}, "mean_difference": 2.35, "mean_absolute_difference_as_percent_of_the_mean_size": 8.0, "mean_absolute_difference_in_changes_between_members_as_percent_of_their_mean_size": null}}}]}